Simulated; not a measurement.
{"property": "local vibrational modes of a defect", "host": "silicon", "formula": "Si", "defect": "an interstitial H paired with an interstitial O", "symbol": "H_i–O_i", "charge": "-1", "space_group_of_the_host": "Fd-3m", "series": ["Local modes of an interstitial H paired with another defect, in silicon", "Local modes of H_i–O_i in silicon, by charge", "Local modes of H_i–O_i(-1) across hosts"], "method": "Every value is calculated by DFT, and not measured, in the plane-wave PAW program VASP 6.6.1, and is in the meta-GGA r²SCAN unless it's under another method's name. The cell has 216 sites, on the lattice of r²SCAN in our DFT code, with one mean-value k-point, a cutoff of 500 eV and the PAW files H_GW, O_GW_new and Si. Its charge has a uniform background, and its forces no correction for that. Each run began with a rough one in PBEsol, from neutral atoms, whose mismatch in charge can set off a BRMIX warning there. The form and spin that it starts from were the lowest at this charge in HSE06, in a search of many sites, shapes and spins in our DFT code, on an earlier build, in which this charge is stable for some Fermi levels. That leaves out states whose carrier spreads into the host's bands. Such a search misses a lower form in about 4% of cases. r²SCAN relaxed that start, and moved each light atom (H#2 and O#1) by ±0.02 Å along three axes. The other force constants began as the perfect supercell's in r²SCAN, with guessed springs for new bonds. Those that a local mode needs were then calculated, by further moves along it, until at least 95% of it lay along calculated moves. That analysis is by our own code. To compare methods, r²SCAN, the screened hybrid HSE06 and the GGAs PBEsol and RPBE were each set to relax the defect in a cell of 64 sites with one k-point, and to move it there along the highest of those modes, up to three (only the highest of a degenerate set), allowing for a small change in their shape. All keep that one lattice. Each method's own would change its values. A stretch's anharmonic levels solve Schrödinger's equation on r²SCAN's curve along that mode alone. That leaves out its coupling to bends, rotation and the neighbours' own motion, which matters most for H between two atoms or in a strong hydrogen bond. There is no dispersion term, spin–orbit coupling, temperature or zero-point expansion of the lattice.", "lab_check": "For modes of H, r²SCAN passed a check against 43 measured lines, mostly stretches, in Si, Ge, III–V and II–VI compounds and oxides. Taking the anharmonic fundamental where one is given, it was 3.3% off on average and 12% at worst, and its changes between defects in one host were 15% off, with the right sign in all 61 that were over 3%. Ten of those stretches have only a harmonic value, which was 5% too high on average. With the same anharmonic shifts, HSE06 was about 4% off (mostly too high), PBEsol 6% (mostly too low) and RPBE 3%. For modes of heavier atoms, r²SCAN passed a check against 45 measured lines in semiconductors, with none in an oxide. It found no mode for one. Its harmonic values of the rest were 2.0% off on average and 9% at worst, and its changes between defects in one host were 8% off, with the right sign in 269 of the 270 that were over 3%. HSE06 was about 2% off, and PBEsol and RPBE 3 to 4% too low. Over both H and heavier atoms, 45 isotope shifts were 4.6% off. Most of the measured lines were read in abstracts, reviews and tables, and no mode in a gap of the host's bands was among them.", "known_error": "In four defects in silicon, a 2×2×2 k-mesh changed the local modes in this cell by at most 1.3%. But it changed the two of H beside Pt by 6% and 25%, and H beside Ag didn't converge on it, so a defect with a deep level and a soft bond can be much further off. Harder PAW files at 950 eV changed 115 defects' modes by 0.5% on average and 7% at most. Moving every atom changed three defects' by at most 0.2%. A mode near a band's edge can count as local in one cell and not in another, and one can be missed if it's weakly localised, above all in a gap, or if it lies mostly on a displaced neighbour. Under 1,000 cm⁻¹ HSE06's values, which come from its forces, are now and then rough. ", "definitions": "A local mode here lies outside the perfect crystal's phonon bands (over 1% above their top, or in a gap and 2.5% clear of them), and has at least 30% of its kinetic energy on the light atoms and their neighbours. The defect's other atoms may have modes of their own, which are given apart, and only where they were calculated and lie over 2% above the bands. The point group is that of the atoms within about 3 Å of the defect, to 0.05 Å. Modes that it makes degenerate are given as one, at their mean, since the cell's shape and its k-points can split them, and can lower the point group too. Wavenumbers are harmonic unless they're called anharmonic, and are for each element's commonest isotope. Whether a mode shows in infrared absorption or Raman scattering isn't calculated. A light atom's force constants and own wavenumbers are with every other atom held, along its three principal axes, and aren't lines of a spectrum. Its quartiles are those of the wavenumbers among which its kinetic energy along that axis is shared once all atoms move. Inside the host's bands these are rough, since they rest mostly on the perfect crystal's force constants, and are no sharp lines. A small v is a vacancy.", "structure_in_r²SCAN": {"shape": "One O lies between the sites, with 2 Si at 1.60 to 1.68 Å. One H lies between the sites, with 1 Si at 1.63 Å. Those two atoms are 3.31 Å apart. Of the host's other atoms, these have drawn apart: Si–Si from 2.36 to 3.27 Å.", "point_group": "Cs", "atoms_Å": {"O#1": "0.000 0.000 0.000", "H#2": "-1.964 1.828 1.938", "Si#3": "0.877 -0.989 -0.897", "Si#4": "-1.014 0.898 0.992"}, "largest_force_left_eV/Å": 0.008}, "electrons_in_r²SCAN": {"net_spin_μB": 0, "least_gap_within_one_spin_at_the_k_point_eV": 1.14, "energies_of_other_net_spins_above_it_unrelaxed_with_64_sites_and_one_k_point_eV": {"2 μB": 1.41}}, "top_of_the_host's_phonon_bands_in_r²SCAN": "519 cm⁻¹, from the force constants of a perfect cell of 216 sites.", "local_modes": [{"r²SCAN_wavenumber_cm⁻¹": 1379, "degeneracy": 1, "lies": "166% above the host's phonon bands", "motion": "It mainly stretches Si#4–H#2.", "shares_of_its_kinetic_energy": {"H#2": 0.98, "Si#4": 0.02}, "moves_for_a_longest_of_1": {"H#2": "-0.58 0.57 0.58"}, "changes_of_bonds_with_those_moves": {"H#2–Si#4": 1.03}, "direction_of_H#2's_move": "0° from a ⟨111⟩ direction", "isotopes_in_r²SCAN": [{"change": "D in place of H at H#2", "wavenumber_cm⁻¹": 988, "shift_cm⁻¹": -391.8, "ratio_of_H's_to_D's": 1.397}, {"change": "³⁰Si in place of ²⁸Si at Si#4", "wavenumber_cm⁻¹": 1378, "shift_cm⁻¹": -1.0}], "anharmonic_in_r²SCAN": {"fundamental_cm⁻¹": 1281, "change_from_the_harmonic_%": -7.2, "first_overtone_cm⁻¹": 2470, "fundamental_with_D_cm⁻¹": 936, "ratio_of_H's_to_D's": 1.368, "change_in_Si#4–H#2_in_Å_and_energy_in_eV": ["-0.403 1.252", "-0.201 0.205", "0.000 0.000", "0.201 0.098", "0.403 0.288", "0.604 0.493", "0.806 0.687"], "notes": ["Of the terms that are left out, the neighbours' giving way to its mean pull would by itself lower it by roughly 2%."]}, "by_method_with_64_sites_and_one_k_point_cm⁻¹": {"r²SCAN": 1395, "HSE06": 1367, "PBEsol": 1264, "RPBE": 1313}, "methods'_range_as_%_of_their_mean": 9.8}, {"r²SCAN_wavenumber_cm⁻¹": 1072, "degeneracy": 1, "lies": "106% above the host's phonon bands", "motion": "O#1 moves to and fro between Si#3 and Si#4, lengthening one distance as it shortens the other: an asymmetric stretch.", "shares_of_its_kinetic_energy": {"O#1": 0.79, "Si#3": 0.18, "Si#4": 0.03}, "moves_for_a_longest_of_1": {"O#1": "-0.57 0.59 0.57", "H#2": "0.07 -0.09 -0.07", "Si#3": "0.20 -0.22 -0.20", "Si#4": "0.09 -0.08 -0.09"}, "changes_of_bonds_with_those_moves": {"O#1–Si#3": 1.36, "O#1–Si#4": -1.15}, "direction_of_O#1's_move": "1° from a ⟨111⟩ direction", "isotopes_in_r²SCAN": [{"change": "¹⁸O in place of ¹⁶O at O#1", "wavenumber_cm⁻¹": 1024, "shift_cm⁻¹": -47.8}, {"change": "³⁰Si in place of ²⁸Si at Si#3", "wavenumber_cm⁻¹": 1065, "shift_cm⁻¹": -6.4}], "by_method_with_64_sites_and_one_k_point_cm⁻¹": {"r²SCAN": 1058, "HSE06": 1071, "PBEsol": 1006, "RPBE": 999}, "methods'_range_as_%_of_their_mean": 6.9}, {"r²SCAN_wavenumber_cm⁻¹": 823, "degeneracy": 1, "lies": "59% above the host's phonon bands", "motion": "H#2 moves across its bond to Si#4: a bend, or wag.", "shares_of_its_kinetic_energy": {"H#2": 0.97}, "moves_for_a_longest_of_1": {"H#2": "0.71 0.01 0.71"}, "direction_of_H#2's_move": "0° from a ⟨110⟩ direction", "isotopes_in_r²SCAN": [{"change": "D in place of H at H#2", "wavenumber_cm⁻¹": 593, "shift_cm⁻¹": -230.2, "ratio_of_H's_to_D's": 1.388}], "note": "In a cell of 64 sites with one k-point it changed its shape, or by over 6%, so its value is less sure, and the methods aren't compared on it."}, {"r²SCAN_wavenumber_cm⁻¹": 787, "degeneracy": 1, "lies": "51% above the host's phonon bands", "motion": "H#2 moves across its bond to Si#4: a bend, or wag.", "shares_of_its_kinetic_energy": {"H#2": 0.97}, "moves_for_a_longest_of_1": {"H#2": "0.40 0.82 -0.41"}, "direction_of_H#2's_move": "20° from a ⟨111⟩ direction", "isotopes_in_r²SCAN": [{"change": "D in place of H at H#2", "wavenumber_cm⁻¹": 570, "shift_cm⁻¹": -216.7, "ratio_of_H's_to_D's": 1.38}]}, {"r²SCAN_wavenumber_cm⁻¹": 550, "degeneracy": 1, "lies": "6% above the host's phonon bands", "motion": "It's mostly a motion of other atoms, with under a tenth of its kinetic energy on H#2 and O#1.", "shares_of_its_kinetic_energy": {"Si#3": 0.43, "Si#4": 0.42, "O#1": 0.04}, "moves_for_a_longest_of_1": {"O#1": "0.26 -0.13 -0.24", "H#2": "-0.53 0.40 0.51", "Si#3": "0.52 -0.65 -0.55", "Si#4": "-0.62 0.47 0.60"}, "changes_of_bonds_with_those_moves": {"H#2–Si#4": -0.15, "O#1–Si#3": 0.64, "O#1–Si#4": 1.35}, "isotopes_in_r²SCAN": [{"change": "¹⁸O in place of ¹⁶O at O#1", "wavenumber_cm⁻¹": 549, "shift_cm⁻¹": -1.2}]}], "light_atoms_in_r²SCAN": [{"atom": "H#2", "neighbours_Å": {"Si#4": 1.632}, "principal_axes": [{"axis": "-0.58 0.57 0.58", "force_constant_eV/Å²": 6.9, "own_wavenumber_cm⁻¹": 1364, "quartiles_cm⁻¹": [1380, 1380, 1380]}, {"axis": "0.71 0.01 0.71", "force_constant_eV/Å²": 2.45, "own_wavenumber_cm⁻¹": 814, "quartiles_cm⁻¹": [820, 820, 820]}, {"axis": "-0.40 -0.82 0.41", "force_constant_eV/Å²": 2.23, "own_wavenumber_cm⁻¹": 776, "quartiles_cm⁻¹": [790, 790, 790]}], "harmonic_zero_point_energy_saved_by_D_meV": 53}, {"atom": "O#1", "neighbours_Å": {"Si#3": 1.598, "Si#4": 1.679}, "angle_between_them_°": 174, "principal_axes": [{"axis": "-0.57 0.58 0.58", "force_constant_eV/Å²": 54.2, "own_wavenumber_cm⁻¹": 960, "quartiles_cm⁻¹": [1070, 1070, 1070]}, {"axis": "0.66 0.74 -0.09", "force_constant_eV/Å²": 1.13, "own_wavenumber_cm⁻¹": 138, "quartiles_cm⁻¹": [50, 50, 170]}, {"axis": "0.48 -0.33 0.81", "force_constant_eV/Å²": 1.06, "own_wavenumber_cm⁻¹": 134, "quartiles_cm⁻¹": [50, 50, 170]}]}], "bonds_by_method_with_64_sites_and_one_k_point_Å": {"H#2–Si#4": {"r²SCAN": 1.629, "HSE06": 1.644, "PBEsol": 1.677, "RPBE": 1.655}, "O#1–Si#3": {"r²SCAN": 1.603, "HSE06": 1.599, "PBEsol": 1.622, "RPBE": 1.623}}, "host_crystal": {"primitive_cell_Å": ["0.0000 2.7221 -2.7221", "-2.7221 -2.7221 0.0000", "0.0000 2.7221 2.7221"], "supercell_matrices": {"216 sites": [[-3, -6, -3], [-3, 0, 3], [-3, 0, -3]], "64 sites": [[-2, -4, -2], [-2, 0, 2], [-2, 0, -2]]}}, "run_times": ["r²SCAN relaxation, force constants and local modes, in VASP, in the main cell (218 atoms): 5,693 s on 32 vCPUs (AMD EPYC).", "r²SCAN relaxation and displacements, in VASP, in the small cell (66 atoms): 745 s on 16 vCPUs (AMD EPYC).", "HSE06 relaxation and displacements, in VASP, in the small cell (66 atoms): 889 s on 16 vCPUs (AMD EPYC).", "PBEsol relaxation and displacements, in VASP, in the small cell (66 atoms): 165 s on 16 vCPUs (AMD EPYC).", "RPBE relaxation and displacements, in VASP, in the small cell (66 atoms): 207 s on 16 vCPUs (AMD EPYC).", "r²SCAN single point at another spin, in VASP, in the small cell (66 atoms): 69 s on 16 vCPUs (Intel Xeon)."]}